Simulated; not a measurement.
{"property": "segregation of a dopant, solute or vacancy to a planar fault", "host": "Ru", "host_structure": "hcp", "fault": "coherent twin boundary on (1 0 -1 2)", "guest": "Ti on a site of Ru", "series": ["Guests on sites of Ru at the coherent twin boundary on (1 0 -1 2) in hcp Ru"], "definition": "A segregation energy is that of the cell with the guest at a site, less that with it at the reference, 8.2 Å from the fault's middle. A negative one means that the fault binds the guest. The crystal is mirrored across the boundary.", "method": "r²SCAN, with plane waves and PAW, in a fixed periodic cell of 264 sites, in which the faults lie 17 Å apart and the guest 10.3 Å from its images. The learned potential PET-MAD, which knows no charge, relaxed 15 starts, with the guest or its neighbours pushed off each site. r²SCAN relaxed every atom, from each ideal site, keeping each start's symmetry. The plane waves faded out smoothly about a cutoff of 450 eV, with Gaussian smearing of 0.2 eV, and energies are taken to zero width. It was relaxed on 3×3×1 k-points, and its energy is on 6×6×2. The DFT code's search for lower electronic states ran on each final structure, on the coarser mesh, and included magnetic ones. PBEsol and RPBE repeated the main sites as single points on r²SCAN's structures, at 360 and 360 eV. The structures were scaled by 0.996 for PBEsol and 1.011 for RPBE, which brings the pure host to that functional's own volume. There is no spin–orbit coupling, and no vibration or temperature. Neighbours are listed out to 3.22 Å, or to 1.22 times the nearest one's distance if that is more.", "known_errors": "These segregation energies haven't been checked against measurements. Wider or longer cells, or denser k-meshes, moved the energies of ten substitutional solutes in nonmagnetic elemental metals by 0.005 eV (5%) on average, and at most by 0.02. Larger cells weren't tried in compounds. A search with three times the starts and no symmetry changed one of 13 cases drawn at random, none of them an interstitial, by over 0.01 eV. That was Ni in TiN, by 0.06, which can leave its site in several directions. A metal's expansion is an estimate, corrected by the finer mesh's stress and a guessed stiffness, and can differ by 0.05 Å from its relaxed structure's.", "segregation_energy_on_the_tighter_site_in_the_fault's_middle_plane_eV": {"r2SCAN": -0.2, "PBEsol": -0.199, "RPBE": -0.154}, "agreement": "The methods agree on the sign. They span 0.046, or 25% of their mean size.", "lowest_site_near_the_fault": {"height_ang": 0.0, "segregation_energy_eV": {"r2SCAN": -0.394, "PBEsol": -0.412, "RPBE": -0.376}}, "sites": [{"height_ang": 0.0, "segregation_energy_eV": {"r2SCAN": -0.2, "PBEsol": -0.199, "RPBE": -0.154}, "r2SCAN": {"without_the_guest": {"neighbours_ang": "4 Ru at 2.530, 1 Ru at 2.589, 4 Ru at 2.641, 2 Ru at 2.704", "bader_charge_e": -0.01}, "neighbours_ang": "4 Ru at 2.521, 1 Ru at 2.627, 4 Ru at 2.644, 2 Ru at 2.779", "move_off_the_site_ang": 0.01, "bader_charge_e": 1.4, "segregation_on_the_coarser_mesh_eV": -0.201}}, {"height_ang": 0.0, "segregation_energy_eV": {"r2SCAN": -0.394, "PBEsol": -0.412, "RPBE": -0.376}, "r2SCAN": {"without_the_guest": {"neighbours_ang": "1 Ru at 2.589, 4 Ru at 2.669, 2 Ru at 2.704, 4 Ru at 2.928, 2 Ru at 2.934", "bader_charge_e": 0.01}, "neighbours_ang": "1 Ru at 2.565, 2 Ru at 2.681, 4 Ru at 2.741, 4 Ru at 2.924, 2 Ru at 2.953", "move_off_the_site_ang": 0.02, "bader_charge_e": 1.47, "segregation_on_the_coarser_mesh_eV": -0.393}}, {"height_ang": -1.31, "segregation_energy_eV": {"r2SCAN": -0.222}, "r2SCAN": {"without_the_guest": {"neighbours_ang": "1 Ru at 2.619, 2 Ru at 2.641, 2 Ru at 2.647, 2 Ru at 2.669, 2 Ru at 2.704, 2 Ru at 2.715, 1 Ru at 2.802", "bader_charge_e": -0.01}, "neighbours_ang": "2 Ru at 2.612, 1 Ru at 2.666, 4 Ru at 2.685, 2 Ru at 2.741, 2 Ru at 2.755, 1 Ru at 2.902", "move_off_the_site_ang": 0.08, "bader_charge_e": 1.45, "segregation_on_the_coarser_mesh_eV": -0.233}}, {"height_ang": -7.66, "segregation_energy_eV": {"r2SCAN": 0.015}, "r2SCAN": {"without_the_guest": {"neighbours_ang": "3 Ru at 2.635, 2 Ru at 2.644, 1 Ru at 2.652, 4 Ru at 2.704, 2 Ru at 2.709", "bader_charge_e": 0.0}, "neighbours_ang": "3 Ru at 2.652, 3 Ru at 2.668, 6 Ru at 2.723", "move_off_the_site_ang": 0.0, "bader_charge_e": 1.45, "segregation_on_the_coarser_mesh_eV": 0.02}}, {"height_ang": -8.18, "role": "the reference", "stands_at_eV": 0.0, "r2SCAN": {"without_the_guest": {"neighbours_ang": "4 Ru at 2.637, 2 Ru at 2.654, 2 Ru at 2.697, 2 Ru at 2.704, 2 Ru at 2.709", "bader_charge_e": 0.0}, "neighbours_ang": "3 Ru at 2.654, 1 Ru at 2.662, 2 Ru at 2.674, 2 Ru at 2.719, 4 Ru at 2.724", "move_off_the_site_ang": 0.0, "bader_charge_e": 1.45}}], "relaxation_volume_at_the_reference_from_the_cell's_pressure_r2SCAN_ang3": 1.8, "clean_fault_r2SCAN": {"energy_mJ_per_m2": 981, "expansion_along_the_normal_ang": 0.09, "volume_for_each_site_ang3": 13.57}, "perfect_crystal_r2SCAN": {"space_group": "P6_3/mmc (194)", "unstrained_cell_to_which_the_indices_refer": {"a_ang": 2.704, "b_ang": 2.704, "c_ang": 4.263, "alpha": 90.0, "beta": 90.0, "gamma": 120.0}, "bulk_modulus_at_fixed_shape_and_sites_GPa": 338}, "structures_r2SCAN": {"about": "The atoms are those nearest the guest, in Å from it, with z along the fault's normal.", "cell_ang": [[8.113, -6.333, 0.0], [8.113, 6.333, 0.0], [0.0, 0.0, 34.85]], "at_a_height_of_0.0_ang": ["Ti 0.000 0.000 0.000", "Ru -1.360 -0.886 -1.929", "Ru -1.360 -0.886 1.929", "Ru 1.360 -0.886 -1.929", "Ru 1.360 -0.886 1.929", "Ru 0.000 -2.627 0.000", "Ru -1.360 1.848 -1.314", "Ru -1.360 1.848 1.314", "Ru 1.360 1.848 -1.314", "Ru 1.360 1.848 1.314", "Ru 2.779 -0.005 0.000", "Ru -2.779 -0.005 0.000", "Ru 0.000 0.855 -3.423", "Ru 0.000 0.855 3.423", "Ru 0.000 3.714 0.000", "Ru 2.689 -2.589 0.000", "Ru -2.689 -2.589 0.000", "Ru 0.000 -2.876 -2.900", "Ru 0.000 -2.876 2.900", "Ru -2.702 0.863 -3.447", "Ru -2.702 0.863 3.447", "Ru 2.702 0.863 -3.447", "Ru 2.702 0.863 3.447", "Ru 0.000 3.442 -2.917", "Ru 0.000 3.442 2.917", "Ru 4.064 -0.901 -1.960", "Ru 4.064 -0.901 1.960", "Ru -4.064 -0.901 -1.960", "Ru -4.064 -0.901 1.960", "Ru -2.710 3.739 0.000"], "at_the_reference": ["Ti 0.000 0.000 0.000", "Ru 0.000 2.600 0.528", "Ru -1.361 0.863 2.111", "Ru 1.361 0.863 2.111", "Ru 0.000 -0.286 -2.646", "Ru 1.358 -2.035 -1.079", "Ru -1.358 -2.035 -1.079", "Ru 1.355 -1.758 1.570", "Ru -1.355 -1.758 1.570", "Ru -1.368 1.733 -1.596", "Ru 1.368 1.733 -1.596", "Ru 2.725 0.004 -0.007", "Ru -2.725 0.004 -0.007", "Ru 0.000 -0.869 3.640", "Ru -2.699 2.578 0.517", "Ru 2.699 2.578 0.517", "Ru 2.698 -0.281 -2.620", "Ru -2.698 -0.281 -2.620", "Ru 0.000 -3.741 0.520", "Ru 0.000 2.856 3.144", "Ru 0.000 -2.861 -3.154", "Ru 2.705 -0.870 3.653", "Ru -2.705 -0.870 3.653", "Ru -1.350 4.314 -1.067", "Ru 1.350 4.314 -1.067", "Ru -4.056 0.852 2.101", "Ru 4.056 0.852 2.101", "Ru 2.705 -3.752 0.518", "Ru -2.705 -3.752 0.518", "Ru 4.057 -2.024 -1.072"]}, "run_times": ["r²SCAN relaxation of the perfect crystal, in the DFT code (2 atoms): 19 s on 8 vCPUs (AMD EPYC).", "a search of a boundary's structures on the learned potential PET-MAD (44 atoms): 78 s on 16 vCPUs (AMD EPYC).", "r²SCAN relaxation of a fault, with single points of it and of the perfect crystal, in the DFT code (44 atoms): 1,285 s on 16 vCPUs (AMD EPYC).", "a search of a guest's sites and forms on the learned potential PET-MAD (264 atoms): 106 s on 16 vCPUs (AMD EPYC).", "r²SCAN runs of the wide cell without a guest, in the DFT code, 2 runs (264 atoms): 533 to 813 s each on 16 vCPUs (AMD EPYC, Intel Xeon).", "r²SCAN relaxation and single point of a guest at one site, in the DFT code, 5 runs (264 atoms): 164 to 204 s each on one H200.", "PBEsol search for the perfect crystal's volume, in the DFT code (2 atoms): 7 s on 8 vCPUs (AMD EPYC).", "PBEsol single points on r²SCAN's structures, in the DFT code, 3 runs (264 atoms): 1,892 to 2,145 s each on 32 vCPUs (AMD EPYC, Intel Xeon).", "RPBE search for the perfect crystal's volume, in the DFT code (2 atoms): 9 s on 8 vCPUs (AMD EPYC).", "RPBE single points on r²SCAN's structures, in the DFT code, 3 runs (264 atoms): 1,436 to 2,400 s each on 32 vCPUs (AMD EPYC)."]}